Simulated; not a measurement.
{"property": "local vibrational modes of a defect", "host": "silicon", "formula": "Si", "defect": "an interstitial O paired with an interstitial O", "symbol": "O_i–O_i", "charge": "0", "space_group_of_the_host": "Fd-3m", "series": ["Local modes of an interstitial O paired with another defect, in silicon", "Local modes of O_i–O_i in silicon, by charge", "Local modes of O_i–O_i(0) across hosts"], "method": "Every value is calculated by DFT, and not measured, in the plane-wave PAW program VASP 6.6.1, and is in the meta-GGA r²SCAN unless it's under another method's name. The cell has 216 sites, on the lattice of r²SCAN in our DFT code, with one mean-value k-point, a cutoff of 500 eV and the PAW files O_GW_new and Si. Each run began with a rough one in PBEsol. The form and spin that it starts from were the lowest at this charge in HSE06, in a search of many sites, shapes and spins in our DFT code, on an earlier build, in which this charge is stable for some Fermi levels. That leaves out states whose carrier spreads into the host's bands. Such a search misses a lower form in about 4% of cases. r²SCAN relaxed that start, and moved each light atom (O#1 and O#2) by ±0.02 Å along three axes. The other force constants began as the perfect supercell's in r²SCAN, with guessed springs for new bonds. Those that a local mode needs were then calculated, by further moves along it, until at least 95% of it lay along calculated moves. That analysis is by our own code. To compare methods, r²SCAN, the screened hybrid HSE06 and the GGAs PBEsol and RPBE were each set to relax the defect in a cell of 64 sites with one k-point, and to move it there along the highest of those modes, up to three (only the highest of a degenerate set), allowing for a small change in their shape. All keep that one lattice. Each method's own would change its values. There is no dispersion term, spin–orbit coupling, temperature or zero-point expansion of the lattice.", "lab_check": "For modes of heavier atoms, r²SCAN passed a check against 45 measured lines in semiconductors, with none in an oxide. It found no mode for one. Its harmonic values of the rest were 2.0% off on average and 9% at worst, and its changes between defects in one host were 8% off, with the right sign in 269 of the 270 that were over 3%. HSE06 was about 2% off, and PBEsol and RPBE 3 to 4% too low. Over both H and heavier atoms, 45 isotope shifts were 4.6% off. Most of the measured lines were read in abstracts, reviews and tables, and no mode in a gap of the host's bands was among them.", "known_error": "In four defects in silicon, a 2×2×2 k-mesh changed the local modes in this cell by at most 1.3%. But it changed the two of H beside Pt by 6% and 25%, and H beside Ag didn't converge on it, so a defect with a deep level and a soft bond can be much further off. Harder PAW files at 950 eV changed 115 defects' modes by 0.5% on average and 7% at most. Moving every atom changed three defects' by at most 0.2%. A mode near a band's edge can count as local in one cell and not in another, and one can be missed if it's weakly localised, above all in a gap, or if it lies mostly on a displaced neighbour. Under 1,000 cm⁻¹ HSE06's values, which come from its forces, are now and then rough. ", "definitions": "A local mode here lies outside the perfect crystal's phonon bands (over 1% above their top, or in a gap and 2.5% clear of them), and has at least 30% of its kinetic energy on the light atoms and their neighbours. The defect's other atoms may have modes of their own, which are given apart, and only where they were calculated and lie over 2% above the bands. The point group is that of the atoms within about 3 Å of the defect, to 0.05 Å. Modes that it makes degenerate are given as one, at their mean, since the cell's shape and its k-points can split them, and can lower the point group too. Wavenumbers are harmonic unless they're called anharmonic, and are for each element's commonest isotope. Whether a mode shows in infrared absorption or Raman scattering isn't calculated. A light atom's force constants and own wavenumbers are with every other atom held, along its three principal axes, and aren't lines of a spectrum. Its quartiles are those of the wavenumbers among which its kinetic energy along that axis is shared once all atoms move. Inside the host's bands these are rough, since they rest mostly on the perfect crystal's force constants, and are no sharp lines. A small v is a vacancy.", "structure_in_r²SCAN": {"shape": "One O lies between the sites, with 2 Si at 1.62 to 1.64 Å. One O lies between the sites, with 2 Si at 1.62 to 1.65 Å. Those two atoms are 2.48 Å apart.", "point_group": "Cs", "atoms_Å": {"O#1": "0.000 0.000 0.000", "O#2": "-1.599 1.608 -1.007", "Si#3": "-0.495 0.509 -1.454", "Si#4": "1.070 -1.059 0.647", "Si#5": "-2.119 2.135 0.471"}, "largest_force_left_eV/Å": 0.009}, "electrons_in_r²SCAN": {"net_spin_μB": 0, "least_gap_within_one_spin_at_the_k_point_eV": 1.15, "energies_of_other_net_spins_above_it_unrelaxed_with_64_sites_and_one_k_point_eV": {"2 μB": 1.44}}, "top_of_the_host's_phonon_bands_in_r²SCAN": "519 cm⁻¹, from the force constants of a perfect cell of 216 sites.", "local_modes": [{"r²SCAN_wavenumber_cm⁻¹": 1076, "degeneracy": 1, "lies": "107% above the host's phonon bands", "motion": "O#1 moves to and fro between Si#3 and Si#4, lengthening one distance as it shortens the other: an asymmetric stretch.", "shares_of_its_kinetic_energy": {"O#1": 0.77, "Si#3": 0.1, "Si#4": 0.09, "O#2": 0.03}, "moves_for_a_longest_of_1": {"O#1": "0.51 -0.51 0.69", "O#2": "-0.14 0.14 0.07", "Si#3": "-0.05 0.06 -0.26", "Si#4": "-0.17 0.17 -0.10", "Si#5": "0.02 -0.02 -0.05"}, "changes_of_bonds_with_those_moves": {"O#1–Si#3": 1.21, "O#1–Si#4": -1.2, "O#2–Si#3": 0.2, "O#2–Si#5": -0.2}, "direction_of_O#1's_move": "8° from a ⟨111⟩ direction", "isotopes_in_r²SCAN": [{"change": "¹⁸O in place of ¹⁶O at O#1 and O#2", "wavenumber_cm⁻¹": 1027, "shift_cm⁻¹": -49.2}], "by_method_with_64_sites_and_one_k_point_cm⁻¹": {"r²SCAN": 1048, "HSE06": 1063, "PBEsol": 983, "RPBE": 987}, "methods'_range_as_%_of_their_mean": 7.8}, {"r²SCAN_wavenumber_cm⁻¹": 1028, "degeneracy": 1, "lies": "98% above the host's phonon bands", "motion": "O#2 moves to and fro between Si#3 and Si#5, lengthening one distance as it shortens the other: an asymmetric stretch.", "shares_of_its_kinetic_energy": {"O#2": 0.74, "Si#3": 0.15, "Si#5": 0.08, "O#1": 0.02}, "moves_for_a_longest_of_1": {"O#1": "-0.08 0.08 -0.14", "O#2": "-0.58 0.58 0.57", "Si#3": "0.24 -0.24 -0.02", "Si#5": "0.07 -0.07 -0.22"}, "changes_of_bonds_with_those_moves": {"O#1–Si#3": -0.3, "O#1–Si#4": 0.18, "O#2–Si#3": 1.28, "O#2–Si#5": -1.12}, "direction_of_O#2's_move": "0° from a ⟨111⟩ direction", "isotopes_in_r²SCAN": [{"change": "¹⁸O in place of ¹⁶O at O#1 and O#2", "wavenumber_cm⁻¹": 983, "shift_cm⁻¹": -44.7}], "by_method_with_64_sites_and_one_k_point_cm⁻¹": {"r²SCAN": 1004, "HSE06": 1016, "PBEsol": 941, "RPBE": 937}, "methods'_range_as_%_of_their_mean": 8.1}, {"r²SCAN_wavenumber_cm⁻¹": 696, "degeneracy": 1, "lies": "34% above the host's phonon bands", "shares_of_its_kinetic_energy": {"Si#3": 0.36, "Si#4": 0.22, "O#1": 0.15, "O#2": 0.14, "Si#5": 0.12}, "moves_for_a_longest_of_1": {"O#1": "-0.47 0.45 0.54", "O#2": "0.24 -0.24 0.73", "Si#3": "-0.52 0.52 -0.68", "Si#4": "0.51 -0.51 0.31", "Si#5": "0.11 -0.12 -0.54"}, "changes_of_bonds_with_those_moves": {"O#1–Si#3": 1.13, "O#1–Si#4": 1.17, "O#2–Si#3": -0.65, "O#2–Si#5": -1.05}, "isotopes_in_r²SCAN": [{"change": "¹⁸O in place of ¹⁶O at O#1 and O#2", "wavenumber_cm⁻¹": 685, "shift_cm⁻¹": -10.8}], "by_method_with_64_sites_and_one_k_point_cm⁻¹": {"r²SCAN": 711, "HSE06": 718, "PBEsol": 691, "RPBE": 686}, "methods'_range_as_%_of_their_mean": 4.4}, {"r²SCAN_wavenumber_cm⁻¹": 660, "degeneracy": 1, "lies": "27% above the host's phonon bands", "shares_of_its_kinetic_energy": {"Si#3": 0.38, "Si#5": 0.28, "O#2": 0.14, "Si#4": 0.1, "O#1": 0.07}, "moves_for_a_longest_of_1": {"O#1": "-0.29 0.28 0.38", "O#2": "-0.32 0.31 -0.66", "Si#3": "0.40 -0.38 -0.83", "Si#4": "0.35 -0.35 0.18", "Si#5": "-0.24 0.24 0.80"}, "changes_of_bonds_with_those_moves": {"O#1–Si#3": 0.67, "O#1–Si#4": 0.75, "O#2–Si#3": 1.01, "O#2–Si#5": 1.25}, "isotopes_in_r²SCAN": [{"change": "¹⁸O in place of ¹⁶O at O#1 and O#2", "wavenumber_cm⁻¹": 653, "shift_cm⁻¹": -7.4}]}], "light_atoms_in_r²SCAN": [{"atom": "O#1", "neighbours_Å": {"Si#3": 1.618, "Si#4": 1.639}, "angle_between_them_°": 139, "principal_axes": [{"axis": "-0.51 0.52 -0.68", "force_constant_eV/Å²": 54.7, "own_wavenumber_cm⁻¹": 965, "quartiles_cm⁻¹": [1080, 1080, 1080]}, {"axis": "-0.49 0.47 0.73", "force_constant_eV/Å²": 8.45, "own_wavenumber_cm⁻¹": 379, "quartiles_cm⁻¹": [150, 240, 390]}, {"axis": "0.70 0.71 0.01", "force_constant_eV/Å²": 2.18, "own_wavenumber_cm⁻¹": 193, "quartiles_cm⁻¹": [90, 170, 250]}]}, {"atom": "O#2", "neighbours_Å": {"Si#3": 1.62, "Si#5": 1.653}, "angle_between_them_°": 133, "principal_axes": [{"axis": "-0.59 0.58 0.56", "force_constant_eV/Å²": 49.2, "own_wavenumber_cm⁻¹": 915, "quartiles_cm⁻¹": [1030, 1030, 1030]}, {"axis": "0.40 -0.40 0.83", "force_constant_eV/Å²": 12.4, "own_wavenumber_cm⁻¹": 460, "quartiles_cm⁻¹": [300, 400, 660]}, {"axis": "0.71 0.71 0.00", "force_constant_eV/Å²": 1.98, "own_wavenumber_cm⁻¹": 183, "quartiles_cm⁻¹": [80, 150, 230]}]}], "bonds_by_method_with_64_sites_and_one_k_point_Å": {"mean from O#1 to Si#3 and Si#4": {"r²SCAN": 1.634, "HSE06": 1.63, "PBEsol": 1.653, "RPBE": 1.655}, "mean from O#2 to Si#3 and Si#5": {"r²SCAN": 1.641, "HSE06": 1.638, "PBEsol": 1.661, "RPBE": 1.665}}, "host_crystal": {"primitive_cell_Å": ["0.0000 2.7221 -2.7221", "-2.7221 -2.7221 0.0000", "0.0000 2.7221 2.7221"], "supercell_matrices": {"216 sites": [[-3, -6, -3], [-3, 0, 3], [-3, 0, -3]], "64 sites": [[-2, -4, -2], [-2, 0, 2], [-2, 0, -2]]}}, "run_times": ["r²SCAN relaxation, force constants and local modes, in VASP, in the main cell (218 atoms): 5,309 s on 32 vCPUs (Intel Xeon).", "r²SCAN relaxation and displacements, in VASP, in the small cell (66 atoms): 450 s on 16 vCPUs (Intel Xeon).", "HSE06 relaxation and displacements, in VASP, in the small cell (66 atoms): 578 s on 16 vCPUs (Intel Xeon).", "PBEsol relaxation and displacements, in VASP, in the small cell (66 atoms): 237 s on 16 vCPUs (Intel Xeon).", "RPBE relaxation and displacements, in VASP, in the small cell (66 atoms): 281 s on 16 vCPUs (AMD EPYC).", "r²SCAN single point at another spin, in VASP, in the small cell (66 atoms): 107 s on 16 vCPUs (AMD EPYC)."]}